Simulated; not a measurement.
{"material": "P-62m NaO(10-10) on Pm-3m RbCaF₃(110)", "family": "junctions of semiconductors and insulators", "design": {"substrate": "RbCaF3", "film": "NaO", "fit": 1}, "method": "One abrupt interface between two stoichiometric slabs in vacuum, at 0 K, with the film strained to the substrate. Indices are on the axes of each space group's standard setting. Each crystal was relaxed beforehand in r²SCAN+rVV10 in VASP. The learned potential PET-MAD ranked its faces and endings, and with D3 chose the arrangement, and but for magnetic metals and some other magnets set the film's thinning and inner displacements and each slab's far face, which DFT holds as they are. r²SCAN+rVV10 in our DFT code (PAW, 480 eV, dipole correction) relaxed up to 6 Å on each side of the interface, and the same atoms of each slab alone, for up to three pairs of endings. The values are those of the pair with the highest work of separation less the cost of its two cuts, which is the potential's less what the bare slabs gain in DFT. Band edges are those of the unstrained bulk crystals in HSE06, plus any spin–orbit shift from r²SCAN in VASP, lined up by the atoms' potentials in each slab's middle, and followed to the interface along any field there.", "check_against_measurements": {"summary": "The valence offsets were compared with published measurements on 103 pairs, whatever face was measured, and the conduction offsets on 40, many of them derived from measured gaps. They were 0.91 and 0.93 eV off (root mean square). Half of the valence offsets were within 0.38 eV, but 19 missed by over 1 eV, and the worst by 3.9 eV. Sorted afterwards, those with a face that is said to be made neutral by a partly filled plane, or with a warning of a field, did no better than predicting no change, and those with a gap of over 6 eV were about 1.2 eV off. The work and the dipole are unchecked. About a fifth of the library was added after this comparison: most of its magnets, ordered alloys and semimetals, every crystal of over 24 atoms, and those with Pr, Nd or a noble gas.", "properties": {"valence offset": {"bar": "missed, with a mean error in a change of 0.92 eV, against a bar of 0.35 and 1.76 for predicting no change", "least_change_taken_as_resolved": "0.95 eV"}, "conduction offset": {"bar": "missed, with a mean error in a change of 0.70 eV, against a bar of 0.35 and 1.42 for predicting no change", "least_change_taken_as_resolved": "0.95 eV"}}}, "warnings": ["Nothing tests how far the two crystals would react in time, or whether this interface could be grown. Other faces, endings or oxygen contents can give very different values."], "caution": "Some of these results are doubtful; see the notes after them.", "substrate": {"formula": "RbCaF3", "space_group": "Pm-3m", "lattice_lengths_A": [4.438, 4.438, 4.438], "face": "(110)", "cells_in_the_ending": 1, "outer_planes_before_relaxing": "F, RbCaF at 1.6 Å (the cut goes through a plane of F₂, and leaves it partly filled, with F)", "on_the_relaxed_bare_face": "each element's outermost atom lies at a depth of 0.0 Å for F, 1.0 Å for Ca and 1.1 Å for Rb", "hse06_gap_eV": 8.72, "r2scan_rvv10_gap_without_spin_orbit_coupling_eV": 7.38, "spin_orbit_coupling_included": true, "bare_ionisation_energy_eV": 9.55, "bare_electron_affinity_eV": 0.83}, "film": {"formula": "NaO", "space_group": "P-62m", "lattice_lengths_A": [6.106, 6.106, 4.4], "face": "(10-10)", "cells_in_the_ending": 1, "outer_planes_before_relaxing": "NaO₂, Na at 0.3 Å, Na₂O₂ at 1.9 Å", "on_the_relaxed_bare_face": "each element's outermost atom lies at a depth of 0.0 Å for Na and 0.2 Å for O", "note": "The lattice lengths are the unstrained crystal's, and the bare levels the strained film's.", "hse06_gap_eV": 3.98, "r2scan_rvv10_gap_without_spin_orbit_coupling_eV": 2.45, "spin_orbit_coupling_included": false, "bare_ionisation_energy_eV": 4.47, "bare_electron_affinity_eV": 0.49}, "fit": "1 cell of NaO(10-10) on 1 of RbCaF₃(110), with [0001] along [001], in 27.8 Å² and 78 atoms; the film is strained by +2.8% and +0.9% in the plane and −1.0% along its normal", "values": {"valence_offset_eV": 3.36, "conduction_offset_eV": -1.38, "work_of_separation_J_per_m2": 1.47, "shortest_distance_across_A": 2.07, "interface_dipole_eV": -1.71, "alignment": "straddling (type I), with the lower conduction edge in NaO and the higher valence edge in NaO"}, "standard_errors": {}, "definitions": {"valence_offset_eV": "The film's valence edge less the substrate's.", "conduction_offset_eV": "The film's conduction edge less the substrate's.", "work_of_separation_J_per_m2": "The energy to part the interface into two relaxed slabs, with the film still strained.", "shortest_distance_across_A": "The shortest distance between an atom of the substrate and one of the film.", "interface_dipole_eV": "How far joining raises the film's levels against the substrate's, from where a common vacuum level puts them."}, "search": ["the learned potential PET-MAD, with D3's dispersion, relaxed 32 placings, and has a work of separation of 1.61 J/m² for this one", "RbCaF₃ ends, before relaxing and in one cell of its face, in F, RbCaF at 1.6 Å (the cut goes through a plane of F₂, and leaves it partly filled, with F)", "NaO ends, before relaxing and in one cell of its face, in NaO₂, Na at 0.3 Å, Na₂O₂ at 1.9 Å"], "other_endings": [], "bonding": "shortest distance across 2.07 Å (Na–F, the film's atom first); contacts within 1.17 times their covalent radii and 0.7 Å of both atoms' shortest: Na–F 14.4 per nm² at 2.07–2.60 Å, O–Ca 7.2 per nm² at 2.38 Å", "structure": {"cell_A": [[4.438, 0.0, 0.0], [0.0, 6.276, 0.0], [0.0, 0.0, 51.84]], "symbols": "F Rb Ca F F F Rb Ca F F F Rb Ca F F F Rb Ca F F F Rb Ca F F F Rb Ca F F Na O O Na Na Na O O Na O O Na Na O O Na Na Na O O Na O O Na Na O O Na Na Na O O Na O O Na Na O O Na Na Na O O Na O O Na", "substrate_atoms": 30, "positions_from_the_learned_potential_A": [[2.22, 1.98, 6.8], [0.0, 3.1, 7.91], [2.22, 0.09, 7.83], [0.0, 6.0, 7.7], [2.22, 4.56, 9.19], [2.21, 1.3, 9.64], [0.0, 6.25, 11.02], [2.22, 3.12, 10.93], [0.0, 3.17, 10.95], [2.22, 1.57, 12.52], [2.22, 4.71, 12.52], [0.0, 3.14, 14.09], [2.22, 0.0, 14.09], [0.0, 0.0, 14.09], [2.22, 4.71, 15.66], [2.22, 1.57, 15.66], [0.0, 0.0, 17.23], [2.22, 3.14, 17.23], [0.0, 3.14, 17.23], [2.22, 1.57, 18.79], [2.22, 4.71, 18.79], [0.0, 3.19, 20.34], [2.22, 6.26, 20.35], [0.0, 0.06, 20.36], [2.22, 4.53, 21.78], [2.22, 1.38, 22.14], [0.01, 6.27, 23.17], [2.22, 3.08, 23.61], [0.0, 3.42, 23.36], [2.24, 5.04, 24.65], [4.43, 0.81, 45.04], [1.46, 5.47, 44.83], [2.97, 5.48, 44.83], [2.21, 3.42, 44.82], [2.22, 0.45, 43.14], [4.43, 4.58, 43.23], [0.76, 2.3, 43.33], [3.67, 2.3, 43.33], [2.22, 3.27, 41.66], [1.45, 5.42, 41.44], [2.99, 5.43, 41.45], [4.43, 1.16, 41.31], [4.43, 4.31, 39.9], [1.44, 2.3, 39.73], [2.99, 2.3, 39.73], [2.22, 0.13, 39.56], [2.22, 3.57, 37.98], [4.44, 1.45, 37.98], [0.76, 5.45, 37.98], [3.67, 5.45, 37.99], [2.22, 0.13, 36.41], [1.44, 2.3, 36.24], [2.99, 2.3, 36.24], [4.43, 4.31, 36.07], [4.43, 1.17, 34.66], [1.44, 5.44, 34.49], [2.99, 5.44, 34.49], [2.22, 3.27, 34.32], [2.22, 0.43, 32.75], [4.44, 4.59, 32.75], [0.76, 2.32, 32.75], [3.67, 2.31, 32.75], [2.22, 3.27, 31.17], [1.44, 5.44, 31.0], [2.99, 5.44, 31.0], [4.43, 1.17, 30.83], [4.43, 4.3, 29.42], [1.45, 2.31, 29.24], [2.98, 2.31, 29.23], [2.21, 0.14, 29.1], [2.21, 3.61, 27.46], [4.43, 1.46, 27.47], [0.75, 5.46, 27.53], [3.67, 5.46, 27.54], [2.21, 0.24, 26.11], [1.45, 2.29, 25.74], [2.97, 2.29, 25.74], [4.42, 4.16, 25.58]], "relaxed_positions_A": [[2.22, 1.98, 6.8], [0.0, 3.1, 7.91], [2.22, 0.09, 7.83], [0.0, 6.0, 7.7], [2.22, 4.56, 9.19], [2.21, 1.3, 9.64], [0.0, 6.25, 11.02], [2.22, 3.12, 10.93], [0.0, 3.17, 10.95], [2.22, 1.57, 12.52], [2.22, 4.71, 12.52], [0.0, 3.14, 14.09], [2.22, 0.0, 14.09], [0.0, 0.0, 14.09], [2.22, 4.71, 15.66], [2.22, 1.57, 15.66], [0.0, 0.0, 17.23], [2.22, 3.14, 17.23], [0.0, 3.14, 17.23], [2.22, 1.57, 18.79], [2.22, 4.71, 18.79], [-0.0, 3.17, 20.38], [2.22, 6.26, 20.35], [0.0, 0.06, 20.34], [2.22, 4.53, 21.76], [2.22, 1.4, 22.11], [0.0, 6.26, 23.16], [2.22, 3.1, 23.61], [0.0, 3.42, 23.33], [2.23, 5.08, 24.62], [4.43, 0.8, 45.04], [1.46, 5.47, 44.83], [2.97, 5.47, 44.83], [2.21, 3.41, 44.83], [2.21, 0.44, 43.14], [4.43, 4.57, 43.23], [0.76, 2.29, 43.33], [3.67, 2.29, 43.33], [2.21, 3.27, 41.66], [1.45, 5.42, 41.45], [2.98, 5.42, 41.45], [4.43, 1.15, 41.31], [4.43, 4.3, 39.9], [1.44, 2.29, 39.73], [2.99, 2.29, 39.73], [2.21, 0.12, 39.56], [2.21, 3.56, 37.99], [4.43, 1.44, 37.99], [0.76, 5.45, 37.99], [3.67, 5.44, 37.99], [2.21, 0.13, 36.41], [1.44, 2.29, 36.24], [2.99, 2.29, 36.24], [4.43, 4.3, 36.07], [4.43, 1.16, 34.66], [1.44, 5.43, 34.49], [2.99, 5.43, 34.49], [2.21, 3.26, 34.32], [2.21, 0.42, 32.75], [4.43, 4.58, 32.75], [0.76, 2.31, 32.75], [3.67, 2.3, 32.75], [2.21, 3.26, 31.17], [1.44, 5.43, 31.0], [2.99, 5.43, 31.01], [4.43, 1.16, 30.83], [4.43, 4.29, 29.42], [1.45, 2.31, 29.22], [2.98, 2.31, 29.23], [2.21, 0.13, 29.1], [2.21, 3.61, 27.46], [4.43, 1.48, 27.47], [0.75, 5.46, 27.52], [3.68, 5.46, 27.52], [2.22, 0.25, 26.11], [1.45, 2.31, 25.72], [2.98, 2.31, 25.72], [4.43, 4.17, 25.59]], "largest_force_eV_per_A": 0.05}, "notes_on_the_results": {"warnings": ["RbCaF₃'s bare levels, and so the dipole, are those of its partly filled plane, and may be far from a real surface's. So may the line-up, where the crystals hardly bond."]}, "run_times": ["structure search with the learned potential PET-MAD and D3 (78 atoms): 202 s on 16 vCPUs (AMD EPYC).", "r²SCAN+rVV10 potentials and edges of a bulk crystal in our DFT code, 2 runs (5 to 12 atoms): 3 to 7 s each on 16 vCPUs (AMD EPYC).", "HSE06 band edges of a bulk crystal in our DFT code, 2 runs (5 to 12 atoms): 7 to 8 s each on 16 vCPUs (AMD EPYC, Intel Xeon).", "r²SCAN+rVV10 relaxation of a slab in our DFT code, 3 runs (30 to 78 atoms): 30 to 190 s each on 16 vCPUs (AMD EPYC, Intel Xeon).", "r²SCAN+rVV10 single point of a slab in our DFT code, 3 runs (30 to 78 atoms): 16 to 102 s each on 16 vCPUs (AMD EPYC)."]}